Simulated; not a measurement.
{"formula": "Ba4HfRu3O12", "space_group": "R-3m", "property": "Bader charges", "method": {"name": "r²SCAN, with Bader's analysis of the density", "program": "our DFT code", "known_error": "In our tests on over 100 crystals, our DFT code's and VASP's mean charges of an element differed by 0.01 e in the median, and by about 0.3 e at most, in perchlorates, where our DFT code's match a calculation with all the electrons."}, "notes": ["Sites are numbered by element in the order of the structure's list, and are given only where an element's atoms differ by 0.05 e or more.", "A Bader charge is not an oxidation state: in a salt it's usually smaller, and in an alloy it also counts how the atoms share the space.", "Our own script averages the atoms' charges, and gives any maximum of the density on a bond between two like atoms of a non-metal or metalloid to those atoms.", "The values leave out spin–orbit coupling.", "The remaining notes are on the crystal's structure and ground state.", "The magnetic orders were compared without spin–orbit coupling, which is strong on Ru, and can change which is lowest.", "r²SCAN can choose the wrong magnetic order, or give one to a crystal that really has none."], "caution": "The crystal's structure or ground state is in some doubt; see the notes after the results.", "values": {"mean_charges_e": {"Ba": 1.62, "Hf": 2.65, "Ru": 1.74, "O": -1.19}, "charges_of_unlike_sites_e": {"Ru1": 1.52, "Ru2": 1.84, "O1": -1.12, "O2": -1.27}, "mean_basin_volumes_Å3": {"Ba": 22.2, "Hf": 9.7, "Ru": 10.3, "O": 12.5}}, "structure": {"cell": {"a": 5.8, "c": 28.844}, "sites": [["Ba", "6c", 0, 0, 0.1288], ["Ba", "6c", 0, 0, 0.2867], ["Hf", "3a", 0, 0, 0], ["Ru", "3b", 0, 0, 0.5], ["Ru", "6c", 0, 0, 0.4125], ["O", "18h", 0.1553, 0.8447, 0.4555], ["O", "18h", 0.1641, 0.8359, 0.6259]], "relaxed_in": "r²SCAN", "starting_structure": "a guess, made by putting other elements into another crystal's structure, and relaxing or resizing it with learned potentials"}, "ground_state": {"method": "r²SCAN", "program": "our DFT code", "energy_above_hull_meV_per_atom": 0, "magnetic_order": "antiferromagnetic", "kind_of_order_is_decided_in_this_method": false}, "notes_on_the_results": {"notes": ["The remaining notes are on the crystal's structure and ground state.", "The magnetic order is undecided, since the states that were compared may fill their orbitals differently.", "Without a U, the gap in r²SCAN of a compound with moments on an open d shell can be several times too narrow."]}, "run_times": {"this_property": ["Our DFT code, r²SCAN single point with Bader charges (40 atoms, 196 k-points, spin-polarised): 3.2 min on 16 vCPUs (AMD EPYC)."]}}